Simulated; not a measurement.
{"title": "On AlN(0001), with three F for every four top Al atoms, one Al atom takes 3 HCOO in exchange for the surface's halide", "sort": "ligand exchange", "series": [{"series": "On fluorides and fluorinated surfaces, a metal atom takes 3 HCOO in exchange for the surface's halide", "what_changes": "the surface", "here": "AlN(0001), with three F for every four top Al atoms"}, {"series": "On AlN(0001), with three F for every four top Al atoms, one Al atom takes 3 of an anionic ligand in exchange for the surface's halide", "what_changes": "the ligand", "here": "HCOO"}, {"series": "On AlN(0001), with three F for every four top Al atoms, one Al atom takes one HCOO after another", "what_changes": "their number", "here": 3}, {"series": "On fluorides and fluorinated surfaces, a metal atom takes as many HCOO as its valence", "what_changes": "the surface", "here": "AlN(0001), with three F for every four top Al atoms"}], "method": "The structures were to be converged with r²SCAN+rVV10 on a slab, in the DFT code, after any search for them with a learned potential.", "no_result": "In 144 relaxations, from the site as it was prepared, the potential found no minimum for the Al atom with 3 HCOO on it, or for a state on the way to it. Most often a ligand was no longer bonded to the reacting atom.", "run_times": ["r²SCAN+rVV10 relaxation, with the learned potential PET-MAD choosing the steps (152 atoms): 116 s on 16 vCPUs (AMD EPYC).", "r²SCAN+rVV10 single point, with a search for lower electronic states (152 atoms): 214 s on 16 vCPUs (AMD EPYC).", "search for low forms with the learned potential PET-MAD and D3(BJ), 3 runs (152 to 155 atoms): 1,518 to 3,574 s each on 16 vCPUs (AMD EPYC, Intel Xeon).", "rev-vdW-DF2 single point, with a search for lower electronic states (152 atoms): 305 s on 16 vCPUs (Intel Xeon).", "RPBE single point, with a search for lower electronic states (152 atoms): 114 s on 16 vCPUs (AMD EPYC).", "HSE06-D3(BJ) single point, with a search for lower electronic states (152 atoms): 786 s on 16 vCPUs (AMD EPYC).", "ωB97M-V single point, with a search for lower electronic states (152 atoms): 5,184 s on 16 vCPUs (Intel Xeon).", "search for a molecule's low forms with the learned potential OrbMol-v2, 2 runs (2 to 5 atoms): 11 to 16 s each on 8 vCPUs (AMD EPYC).", "r²SCAN+rVV10 relaxation of a molecule in the DFT code, with the learned potential OrbMol-v2 choosing the steps, 2 runs (2 to 5 atoms): 12 to 16 s each on 16 vCPUs (AMD EPYC).", "r²SCAN+rVV10 single point of a molecule in the DFT code, with a search for lower electronic states, 2 runs (2 to 5 atoms): 32 to 40 s each on 8 vCPUs (AMD EPYC).", "rev-vdW-DF2 single point of a molecule in the DFT code, with a search for lower electronic states, 2 runs (2 to 5 atoms): 18 to 21 s each on 8 vCPUs (AMD EPYC).", "RPBE single point of a molecule in the DFT code, with a search for lower electronic states, 2 runs (2 to 5 atoms): 9 to 13 s each on 8 vCPUs (AMD EPYC).", "HSE06-D3(BJ) single point of a molecule in the DFT code, with a search for lower electronic states, 2 runs (2 to 5 atoms): 19 to 28 s each on 8 vCPUs (AMD EPYC).", "ωB97M-V single point of a molecule in the DFT code, with a search for lower electronic states, 2 runs (2 to 5 atoms): 66 to 72 s each on 8 vCPUs (AMD EPYC)."]}